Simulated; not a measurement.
{"formula": "RaEuZr2O6", "space_group": "P4/mmm", "property": "magnetic ground state among collinear orders", "method": {"name": "r²SCAN", "program": "dft", "known_error": "On compounds whose moments are Eu's in our tests, it told rightly whether a magnet has a net moment or is an antiferromagnet in 40 of 65, gave a net moment to 25 of the 51 antiferromagnets, and gave moments to all 6 that have no magnetic order."}, "notes": ["The moments are spins alone, and a site's is that within a sphere whose radius is about 0.4 of its atom's shortest bond.", "The values with spin–orbit coupling rest on a further run, with no atom moved and the spins started along c. All the others leave it out.", "Nearly all the compounds of Ra from which the hull is built are copies of like elements' compounds, so a missing competing phase is likelier than usual.", "r²SCAN can make the volume of a compound of divalent Eu 5% too small.", "r²SCAN puts europium's filled 4f states too high, so the real gap may be much wider than r²SCAN's.", "The ground state's two gaps alone don't show whether spin–orbit coupling has inverted the bands.", "With spin–orbit coupling a gap in r²SCAN is usually too narrow, unless the bands are inverted, so it needn't be nearer the real one than the gap without."], "caution": "Some of these results are doubtful; see the notes after them.", "structure": {"cell": {"a": 4.192, "c": 8.386}, "sites": [["Ra", "1a", 0, 0, 0], ["Eu", "1b", 0, 0, 0.5], ["Zr", "2h", 0.5, 0.5, 0.256], ["O", "1c", 0.5, 0.5, 0], ["O", "1d", 0.5, 0.5, 0.5], ["O", "4i", 0, 0.5, 0.2616]], "relaxed_in": "r²SCAN", "starting_structure": "a guess, made by putting other elements into another crystal's structure, with its cell estimated from like compounds, by learned potentials and a fit to DFT's volumes"}, "values": {"magnetic_order": "ferromagnetic", "kind_of_order_is_decided_in_this_method": false, "net_moment_μB_per_formula_unit": 7.0, "magnetisation_T": 0.55, "site_moments_μB": {"Eu": 6.86}, "with_spin_orbit": {"sizes_of_spin_moments_μB": {"Eu": 6.83}, "net_spin_moment_μB_per_formula_unit": 6.97}, "without_it_on_the_same_k_points": {"sizes_of_spin_moments_μB": {"Eu": 6.86}, "net_spin_moment_μB_per_formula_unit": 7.0}, "list_of_orders": [{"order": "spins opposed in none of the Eu–Eu pairs at 4.19 Å, none at 5.93 Å and all at 8.39 Å", "energy_meV_per_magnetic_atom": 0.0}, {"order": "spins opposed in none of the Eu–Eu pairs at 4.19 Å, none at 5.93 Å and half at 8.39 Å", "energy_meV_per_magnetic_atom": 0.0}, {"order": "parallel spins", "energy_meV_per_magnetic_atom": 0}, {"order": "spins opposed in all of the Eu–Eu pairs at 4.19 Å, none at 5.93 Å and all at 8.39 Å", "energy_meV_per_magnetic_atom": 0.8}, {"order": "spins opposed in half of the Eu–Eu pairs at 4.19 Å, all at 5.93 Å and all at 8.39 Å", "energy_meV_per_magnetic_atom": 1.6}]}, "ground_state": {"method": "r²SCAN", "program": "dft", "energy_above_hull_meV_per_atom": 40}, "notes_on_the_results": {"notes": ["By their coarse meshes of k-points, the list's energies can be several meV off.", "The magnetic order is undecided, since the lowest states are too close to rank with confidence. One of them has opposed spins and no net moment, and the values are for another. The pairs that O bridges at over 140° are Eu–O–Eu at 5.93 Å (180°).", "This is the lowest state found from seven collinear starts. The list's distances and energies, per Eu, are from rougher runs with fewer k-points, on the structure relaxed from parallel spins. With the full k-points, and relaxed only where that promised a gain, the best other state lies within 0.1 meV per Eu of it. In the rougher runs, an opposed order at +0.8 meV per Eu has a gap in r²SCAN that is 0.07 eV wider than parallel spins'. The list leaves out further states, from +0.9 up."]}}